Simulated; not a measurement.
{"series": "Paramagnetic Hg on a cation's site, where that cation's formal charge and the defect's charge add to +5, with S = 3/2", "what_changes": "the host or the site, and with them perhaps the atom that holds the spin", "about": "These values are gathered from the members' own records, and the series may have further members that aren't given here. A pair of members is compared in the methods that have both. The methods disagree on it if two put it in opposite orders, each by more than any stated margin, and it's otherwise too close to tell if one is within that margin. Signs are counted likewise. A percentage is null where the mean size is within the margin. Agreement between methods doesn't show that they're right.", "quantities": [{"quantity": "the isotropic hyperfine coupling of ¹⁹⁹Hg, in MHz", "methods_and_checks": ["These are calculated by DFT in VASP, in HSE06, a dielectric-dependent PBE0, r²SCAN and PBEsol, all at HSE06's static structure, with no spin–orbit coupling. Even in the hybrids, a small isotropic part can be off by tens of per cent or more for that reason, as each record's tests on radicals show. Each cell has one k-point. For the same spin density a coupling goes as 1/S. Against measured couplings, HSE06's median error in size was 7% for nuclei other than transition-metal guests' own, which passed our check, and 39% for those, which missed it: d³ and d⁵ ions were too small, and the d⁷ and d⁸ ions of Co, Ni and Cu too large."], "members": [{"member": "Hg_Si(+1) in α-quartz SiO₂", "note": "another state is close; perhaps not the lowest state. The a of Hg is rough here, as it leaves out the core's polarisation. VASP's term for that is 26% of it in HSE06, 15% of it in DD-PBE0, 73% of it in r²SCAN and 13% of it in PBEsol.", "HSE06": -267.0}, {"member": "Hg_Si(+1) in β-Si₃N₄", "note": "another state is close. The a of Hg is rough here, as it leaves out the core's polarisation. VASP's term for that is 20% of it in HSE06, 20% of it in DD-PBE0, 26% of it in r²SCAN and 44% of it in PBEsol.", "HSE06": -480.0}]}, {"quantity": "the net spin in the space that is nearer to the guest than to any other atom, in electrons", "methods_and_checks": ["These are calculated by DFT in VASP, in HSE06, a dielectric-dependent PBE0, r²SCAN and PBEsol, all at HSE06's static structure, with no spin–orbit coupling. Even in the hybrids, a small isotropic part can be off by tens of per cent or more for that reason, as each record's tests on radicals show. Each cell has one k-point. For the same spin density a coupling goes as 1/S. Against measured couplings, HSE06's median error in size was 7% for nuclei other than transition-metal guests' own, which passed our check, and 39% for those, which missed it: d³ and d⁵ ions were too small, and the d⁷ and d⁸ ions of Co, Ni and Cu too large."], "members": [{"member": "Hg_Si(+1) in α-quartz SiO₂", "note": "another state is close; perhaps not the lowest state", "HSE06": 0.088, "DD-PBE0": 0.058, "r²SCAN": 0.113, "PBEsol": 0.153}, {"member": "Hg_Si(+1) in β-Si₃N₄", "note": "another state is close", "HSE06": 0.132, "DD-PBE0": 0.132, "r²SCAN": 0.16, "PBEsol": 0.184}], "agreement": {"margin": 0.02, "all methods": {"on_each_member's_sign": {"agree": 2, "disagree": 0}, "on_each_pair's_order": {"agree": 1, "disagree": 0}}, "DD-PBE0 against HSE06": {"on_each_member's_sign": {"agree": 2, "disagree": 0}, "on_each_pair's_order": {"agree": 1, "disagree": 0}, "mean_difference": -0.015, "mean_absolute_difference_as_percent_of_the_mean_size": 13.6, "mean_absolute_difference_in_changes_between_members_as_percent_of_their_mean_size": 68.2}, "r²SCAN against HSE06": {"on_each_member's_sign": {"agree": 2, "disagree": 0}, "on_each_pair's_order": {"agree": 1, "disagree": 0}, "mean_difference": 0.0265, "mean_absolute_difference_as_percent_of_the_mean_size": 24.1, "mean_absolute_difference_in_changes_between_members_as_percent_of_their_mean_size": 6.8}, "PBEsol against HSE06": {"on_each_member's_sign": {"agree": 2, "disagree": 0}, "on_each_pair's_order": {"agree": 1, "disagree": 0}, "mean_difference": 0.0585, "mean_absolute_difference_as_percent_of_the_mean_size": 53.2, "mean_absolute_difference_in_changes_between_members_as_percent_of_their_mean_size": 29.5}}}]}